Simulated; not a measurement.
{"formula": "Fr2SbF8", "space_group": "C2/m", "property": "orbital make-up of the electronic states", "method": {"name": "r²SCAN, with Löwdin's projections of the states", "program": "our DFT code", "known_error": "In our tests on 61 crystals, our DFT code and VASP agreed within 0.05 eV on a centre and 1 point on a share nine times in ten, but another choice of orbitals often changes a share by 10 to 60% of itself, and typically moves a centre by 0.1 eV, or by 0.3 for an early metal's d and 0.7 for a metal's p."}, "notes": ["Our DFT code projects the states on free atoms' orbitals, made orthogonal by Löwdin's method, and our own script averages over energy, so counts and shares are approximate.", "A shell's centre is the mean energy of the middle 80% of its filled states, over all its element's atoms, and its marks are the means around their 10% and 90% points. Its count includes its share of the bonds, so a formally empty shell has one too.", "What a shell has below the lowest energy that is counted, as in the 2s bands of N, O and F, is left out, so its count can be short.", "Energies are from the valence-band top, and states are counted down to −12 eV, or −17 for Sb 5s. A shell may have gaps between its marks, so its centre is a mean and needn't be a level. Weight in a distant band can pull a mark far out, and the centre too.", "The shares of the highest filled and the lowest empty state are means over any states that are degenerate with them. Those within 0.3 eV can differ, since a flatter band nearby can outweigh that state.", "The rest of the states lies in shells that aren't named, such as most elements' outer s, or in no orbital, as between the atoms. Most metals' empty p shells aren't projected on, so their neighbours' counts and shares take in part of that weight.", "These states are calculated without spin–orbit coupling, which would split Sb 5p.", "The remaining notes are on the crystal's structure and ground state.", "Nearly all the compounds of Fr from which the hull is built are copies of like elements' compounds, so a missing competing phase is likelier than usual.", "Where the moments lie on non-metals, the gap in r²SCAN can be far narrower than a hybrid functional's.", "r²SCAN can choose the wrong magnetic order, or give one to a crystal that really has none."], "caution": "The crystal's structure or ground state is in some doubt; see the notes after the results.", "values": {"filled_shells": {"Sb 5s": {"electrons_per_atom": 0.6, "centre_eV": -8.18, "lower_mark_eV": -8.2, "upper_mark_eV": -8.1}, "Sb 5p": {"electrons_per_atom": 0.8, "centre_eV": -4.98, "lower_mark_eV": -5.2, "upper_mark_eV": -3.4}, "F 2p": {"electrons_per_atom": 5.6, "centre_eV": -2.51, "lower_mark_eV": -4.8, "upper_mark_eV": -0.6}}, "shares_within_0.3_eV_of_the_valence_band_top_percent": {"F 2p": 97, "the rest": 3}, "shares_within_0.3_eV_of_the_conduction_band_bottom_percent": {"F 2p": 95, "the rest": 5}, "shares_of_the_highest_filled_state_percent": {"F 2p": 99, "the rest": 1}, "shares_of_the_lowest_empty_state_percent": {"F 2p": 95, "the rest": 5}, "other_spins_edge_below_the_valence_band_top_eV": 0.31, "other_spins_edge_above_the_conduction_band_bottom_eV": 2.35, "top_and_bottom_have_opposite_spins": false}, "structure": {"cell": {"a": 12.534, "b": 8.82, "c": 5.33, "beta": 112.41}, "sites": [["Fr", "4i", 0.3247, 0, 0.7117], ["Sb", "2a", 0, 0, 0], ["F", "4i", 0.0887, 0, 0.7827], ["F", "4i", 0.4403, 0, 0.3136], ["F", "8j", 0.0994, 0.1515, 0.2222]], "relaxed_in": "r²SCAN", "starting_structure": "a guess, made by putting other elements into another crystal's structure, with its cell estimated from like compounds, by learned potentials and a fit to DFT's volumes"}, "ground_state": {"method": "r²SCAN", "program": "our DFT code", "energy_above_hull_meV_per_atom": 45, "magnetic_order": "ferromagnetic", "kind_of_order_is_decided_in_this_method": false}, "notes_on_the_results": {"notes": ["The remaining notes are on the crystal's structure and ground state.", "The magnetic order is undecided, since the lowest states are too close to rank with confidence."]}, "run_times": {"this_property": ["Our DFT code, r²SCAN single point with density of states (11 atoms, 80 k-points, 704-point k-mesh for the density of states, spin-polarised): 47 s on 16 vCPUs (Intel Xeon)."]}}